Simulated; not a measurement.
{"reaction": "CH3CH2OH + cyclo[CH2SiH2CH2SiH2] → CH3CH2OSiH2CH2SiH2CH3", "site": "cyclo[CH2SiH2CH2SiH2] stands for a carbosilane ring of two Si. The surface is a low-k SiOCH.", "what": "Exchange, which opens the ring. It breaks H–O and Si–C, and makes H–C and Si–O.", "about": "In area-selective deposition, unwanted growth often starts at a few sites or flaws of the surface that should stay bare. This is one first reaction at such a site, of a precursor, a fragment of one, an inhibitor, a co-reactant or a by-product. The second reactant is a small molecule that stands for one site of a surface, and its other groups only cap the bonds that would go on into the solid. It's free in the gas, so it lacks the solid's stiffness, crowding and neighbouring sites, and a cap that bends round and binds can set a value or a trend. Each molecule is taken as a monomer, though some dimerise, as many of Al's do. The entropies and rates are those of two free molecules, so they don't give a chance of sticking to a surface. The reaction was listed by rule, so the same pair may react faster in another way, and its molecules may never have been made. A complex may be held by a cap, and needn't be the lowest. Formulas show which atoms were joined at the start, and no multiple bonds.", "method": {"program": "PySCF 2.15.1, in Gaussian basis sets with density fitting. Elements beyond Kr have scalar-relativistic core potentials, and lighter ones no relativity.", "search": "The learned potential OrbMol-v2 searched each molecule's shapes, conformers and spins. It sought the path from random guesses with the bonds half made, and by drawing the free molecules together, and followed each saddle down on both sides. Isomers of one complex are taken to interconvert freely.", "structures": "The lowest few forms of each molecule and the lowest path's saddles were relaxed in ωB97X-D3(BJ), in def2-TZVP with def2-SVP on C and H. So were that path's intermediates, and the reactants' complex and the deepest one where the potential binds them by over 34 kJ/mol, in one whole spin. That functional also gave the harmonic vibrations (by finite differences), the dipoles, the Mayer bond orders and the Hirshfeld charges, whose free atoms are spherical, spin-restricted Hartree–Fock ones.", "energies": "Single points on those structures in def2-TZVPD, with no counterpoise correction. ωB97M-V is the main method, and each molecule has the spin that is lowest in it. Open shells are unrestricted, and so is a singlet saddle, pair's complex or molecule with a partly filled d shell, where ωB97X-D3(BJ) finds that lower. Those states were tested for stability only in that functional, from which the others start. The d⁰ molecules of Cr, Ru and Os were tested too, unless a doubt says otherwise, but are taken as open shells only where all four functionals prefer that by 8 kJ/mol or more, since exact exchange favours it. Other singlet molecules are restricted and untested. r²SCAN has no exact exchange, and usually puts barriers too low. Spin–orbit coupling is left out, but for the levels of free O, OH and halogen atoms, which are from separate first-order PBE0 runs in our DFT code.", "CCSD(T)": "On restricted Hartree–Fock orbitals with a frozen core, in def2-TZVPP, plus MP2's change on going to def2-QZVPP. It isn't extrapolated to a complete basis. Transition metals' outer s and p shells, and the d shells of Ga to Br and In to I, are correlated in these valence bases with no counterpoise correction, which overbinds their saddles and complexes (by up to 26 kJ/mol, or 39%, in a few tests in MP2).", "thermal_terms": "Ideal gases at 1 bar, of rigid rotors with unscaled harmonic vibrations, each in one conformer. The entropy of modes under about 100 cm⁻¹ is damped by Grimme's formula. All the methods share these terms.", "rates": "Transition-state theory from the free reactants over each saddle, with Eckart's tunnelling. That is in series with their meeting, as hard spheres 5 Å across, and with the products' parting, by detailed balance with such a meeting (or for a single product, with its falling apart at kT/h). They're forward rates, in the limit of high pressure, with any complex in a steady state. An error of 10 kJ/mol changes one eightfold at 300 °C. The shared entropies' error can be tenfold too, and isn't in the spread."}, "known_errors": ["Against measurements on small molecules, ωB97M-V missed three of our five marks. Its reaction enthalpies are off by 7 kJ/mol on average (8%) in 27 cases with no transition metal, which passed, and by 20 (24%) in 14 with one, which missed. Its 16 rates of abstraction are off threefold on average, which passed. Its 12 other rates are off twentyfold, and their changes between like cases by 106%, which missed. The worst are its only two of transition metals: Ti(NMe2)4 with NH3 is ten million times too slow, for no known reason, and Fe(CO)4 with H2, which changes spin, 20,000 times too fast. Its 20 activation energies are off by 7 kJ/mol (42%), which missed. In that order CCSD(T), which lacks that Ti case, is off by 6%, 16%, elevenfold, eightfold and 21%. Four more cases have no calculated rate. Nearly all the rates are of silanes and germanes, and none is of Mo, W, Ru, Rh or Ir, nor of an exchange between centres, a silylation, an addition to an oxo or a transfer of O.", "In 47 random cases with a rate, most of them small, a separate search from other random starts gave one over ten times higher in 1 (2%), by 300,000 times, and over ten times lower in 2.", "DFT refines only the potential's lowest saddle for a stage, unless that fails. ", "No site's model was checked against a measurement on a surface. So a small difference between two sites may be chance."], "molecules": {"CH3CH2OH": {"spin": "singlet", "reacting_bonds": ["H–O 0.96 Å, order 0.98"], "dipole_D": 1.66, "symmetry_number": 1}, "cyclo[CH2SiH2CH2SiH2]": {"spin": "singlet", "reacting_bonds": ["Si–C 1.89 Å, order 1.03"], "charges_e": ["Si +0.34"], "dipole_D": 0.4, "symmetry_number": 2}, "CH3CH2OSiH2CH2SiH2CH3": {"spin": "singlet", "reacting_bonds": ["H–C 1.10 Å, order 0.93", "Si–O 1.65 Å, order 1.10"], "charges_e": ["Si +0.39"], "dipole_D": 1.14, "symmetry_number": 1}}, "the_parted_bond_in_the_product": "H–O 3.92 Å, order 0.00", "reaction_enthalpy_at_298_K_kJ_mol": {"ωB97M-V": -180.6, "PW6B95-D3(BJ)": -173.2, "PBE0-D3(BJ)": -172.8, "r²SCAN-D4": -182.3, "CCSD(T)": -181.7, "range": "9.5 kJ/mol, 5% of their mean size", "signs": "agree"}, "of_which_zero_point_kJ_mol": 6.2, "reaction_entropy_at_298_K_J_mol_K": -137.6, "ωB97M-V_reaction_free_energy_at_1_bar_kJ_mol": {"100 °C": -128.2, "200 °C": -112.7, "300 °C": -97.1, "400 °C": -81.5}, "paths": [{"whole_spin": "singlet", "tries": 176, "path": "The lowest found. A lower one may exist.", "stages": [{"saddle_between": "the reactants' complex and the product, by descents on the potential, whose saddle is like this one", "imaginary_mode_cm-1": "646i", "enthalpy_over_the_free_reactants_at_298_K_kJ_mol": {"ωB97M-V": 105.4, "PW6B95-D3(BJ)": 107.2, "PBE0-D3(BJ)": 100.3, "r²SCAN-D4": 95.4, "CCSD(T)": 108.1, "range": "12.7 kJ/mol, 12% of their mean size", "signs": "agree"}, "of_which_zero_point_kJ_mol": -2.7, "entropy_at_298_K_J_mol_K": -163.5, "parting": ["H–O 1.06 Å, order 0.66", "Si–C 2.27 Å, order 0.62"], "forming": ["H–C 1.65 Å, order 0.27", "Si–O 1.87 Å, order 0.61"], "charge_on_the_first_reactants_atoms_e": 0.2, "structure_Å": "C 0.00 0.00 0.00; H 0.34 -0.29 -1.01; H -0.71 0.83 -0.09; H -0.53 -0.86 0.44; C 1.19 0.41 0.85; H 1.92 -0.42 0.96; H 1.72 1.27 0.43; O 0.75 0.81 2.16; H 0.66 0.09 2.94; C 1.49 2.58 4.91; H 2.13 3.44 5.14; H 0.45 2.93 4.79; Si 1.46 1.03 5.96; H 2.82 0.73 6.49; H 0.52 1.05 7.11; C 0.99 -0.09 4.55; H -0.10 -0.28 4.61; H 1.52 -1.06 4.54; Si 1.93 1.61 3.37; H 3.23 0.88 3.44; H 2.22 2.64 2.31"}]}], "rates": {"°C": [100, 200, 300, 400], "log10_rate_constant_cm3_per_molecule_and_s": {"ωB97M-V": [-29.7, -26.5, -24.4, -22.9], "PW6B95-D3(BJ)": [-29.9, -26.7, -24.5, -23.0], "PBE0-D3(BJ)": [-29.0, -25.9, -23.9, -22.5], "r²SCAN-D4": [-28.3, -25.4, -23.5, -22.1], "CCSD(T)": [-30.1, -26.8, -24.6, -23.1], "range": [1.8, 1.4, 1.1, 1.0]}, "ωB97M-V_log10_chance_per_collision": [-20.3, -17.1, -15.1, -13.6], "ωB97M-V_limited_at_300_°C_by": "a saddle", "ωB97M-V_tunnelling_factor_at_the_highest_saddle": [1.3, 1.2, 1.1, 1.1]}, "run_times": ["search over shapes, conformers and spins, with the learned potential OrbMol-v2, 3 runs (9 to 21 atoms): 20 to 48 s each on 4 vCPUs (AMD EPYC, Intel Xeon).", "ωB97X-D3(BJ) relaxations and vibrations, and single points in four functionals, in PySCF, 2 runs (9 to 12 atoms): 112 to 348 s each on 4 vCPUs (AMD EPYC, Intel Xeon).", "ωB97X-D3(BJ) relaxations and vibrations, and single points in four functionals, in PySCF (21 atoms): 1,139 s on 8 vCPUs (AMD EPYC).", "search for a reaction's path, with the learned potential OrbMol-v2, 2 runs (21 atoms): 492 to 591 s each on 16 vCPUs (AMD EPYC).", "ωB97X-D3(BJ) saddle search and vibrations, and single points in four functionals, in PySCF (21 atoms): 911 s on 8 vCPUs (AMD EPYC).", "CCSD(T) in a triple-zeta basis, and MP2 in that and a quadruple-zeta one, in PySCF, 2 runs (21 atoms): 1,936 to 3,444 s each on 32 vCPUs (AMD EPYC, Intel Xeon).", "CCSD(T) in a triple-zeta basis, and MP2 in that and a quadruple-zeta one, in PySCF (9 atoms): 73 s on 4 vCPUs (Intel Xeon).", "CCSD(T) in a triple-zeta basis, and MP2 in that and a quadruple-zeta one, in PySCF (12 atoms): 430 s on 8 vCPUs (Intel Xeon)."]}